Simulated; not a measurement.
{"series": "Single impacts of Br at 25 eV on Si(100), along the normal, aimed at a point 0.1 Å from the highest atom of the first element in the host's formula", "what_changes": "the surface's ending or coverage, and with it the atoms at the aim", "about": "These values are gathered from the members' own records, and the series may have further members that aren't given here. A pair of members is compared in the methods that have both. The methods disagree on it if two put it in opposite orders, each by more than any stated margin, and it's otherwise too close to tell if one is within that margin. Signs are counted likewise. A percentage is null where the mean size is within the margin. Agreement between methods doesn't show that they're right.", "quantities": [{"quantity": "the share of its energy that the projectile takes away, in %", "methods_and_checks": ["Each value is from one trajectory of a neutral atom into a slab at rest, by Born–Oppenheimer dynamics in VASP in the functional that is named. It hasn't been checked against measurements. The periodic cells are small, which can change what leaves and the damage. Such cells were tested against much larger ones with Ar, on a learned potential. Where either cell lost an atom off its top, both lost as many in about 70%. The counts of broken bonds differed by 28% of their mean. Bonds are judged by distance."], "members": [{"member": "Si(100)-(2×1), with one Br on each dimer atom", "note": "In r²SCAN: The Br stays, and once relaxed lies 2.3 Å above the host's top, bonded to 1 Si (2.23 Å). Nothing leaves within 516 fs. Once relaxed, atoms of the slab that have moved by over 1 Å: 1 Si and 3 Br (the deepest began 4.0 Å beneath the host's top), of which 1 took a like atom's place. The furthest move is 9.04 Å. Bonds between its remaining atoms that are broken: 3 Si–Br and 1 Si–Si. New ones: 6 Si–Br (2.24 to 2.84 Å).", "r²SCAN": 0.0}, {"member": "Si(100)-(2×1), with one Cl on each dimer atom", "note": "In r²SCAN: The Br stays, and once relaxed lies 1.4 Å above the host's top, bonded to 2 Si (2.34 to 2.49 Å). Nothing leaves within 438 fs. Once relaxed, atoms of the slab that have moved by over 1 Å: 1 Si and 3 Cl (the deepest began level with the host's top). The furthest move is 3.91 Å. Bonds between its remaining atoms that are broken: 2 Si–Si and 1 Si–Cl. New ones: 2 Si–Cl (2.16 to 2.26 Å). Its own record lists a doubt.", "r²SCAN": 0.0, "PBEsol": 0.0, "RPBE": 0.0}, {"member": "bare Si(100), with buckled dimers (p(2×2))", "note": "In r²SCAN: The Br stays, and once relaxed lies 0.1 Å beneath the host's top, bonded to 2 Si (2.43 to 2.64 Å). Nothing leaves within 395 fs. Its own record lists a doubt.", "r²SCAN": 0.0}]}, {"quantity": "the projectile's greatest depth beneath the top layer of Si atoms, in Å", "methods_and_checks": ["Each value is from one trajectory of a neutral atom into a slab at rest, by Born–Oppenheimer dynamics in VASP in the functional that is named. It hasn't been checked against measurements. That layer's height is the one above which the slab at rest has about one such atom per 30 Å²."], "members": [{"member": "Si(100)-(2×1), with one Br on each dimer atom", "note": "Its highest Si, which is bonded to 3 Si and 1 Br, lies 0.0 Å above that layer, and its highest atom of any kind 2.1 Å.", "r²SCAN": -1.05}, {"member": "Si(100)-(2×1), with one Cl on each dimer atom", "note": "Its highest Si, which is bonded to 3 Si and 1 Cl, lies 0.0 Å above that layer, and its highest atom of any kind 1.9 Å. Its own record lists a doubt.", "r²SCAN": 0.54, "PBEsol": 1.13, "RPBE": 0.89}, {"member": "bare Si(100), with buckled dimers (p(2×2))", "note": "Its highest Si, which is bonded to 3 Si, lies 0.0 Å above that layer, and its highest atom of any kind 0.0 Å. Its own record lists a doubt.", "r²SCAN": 2.05}]}, {"quantity": "the greatest kinetic energy of any of the slab's atoms, in eV", "methods_and_checks": ["Each value is from one trajectory of a neutral atom into a slab at rest, by Born–Oppenheimer dynamics in VASP in the functional that is named. It hasn't been checked against measurements."], "members": [{"member": "Si(100)-(2×1), with one Br on each dimer atom", "r²SCAN": 15.98}, {"member": "Si(100)-(2×1), with one Cl on each dimer atom", "note": "Its own record lists a doubt.", "r²SCAN": 13.71, "PBEsol": 14.12, "RPBE": 13.23}, {"member": "bare Si(100), with buckled dimers (p(2×2))", "note": "Its own record lists a doubt.", "r²SCAN": 19.06}]}, {"quantity": "the potential energy at the step with the greatest force on the projectile, in eV", "methods_and_checks": ["Single points in VASP on structures from one r²SCAN trajectory for each member, counted from the slab at rest and the projectile far away. All the methods share those structures, and what an impact leaves is partly chance, so their agreement doesn't make a jump between members a trend. No such energy has been checked against a measurement."], "members": [{"member": "Si(100)-(2×1), with one Br on each dimer atom", "r²SCAN": 10.21, "r²SCAN+rVV10": 10.05, "PBEsol": 9.35, "RPBE": 10.57, "HSE06": 10.19}, {"member": "Si(100)-(2×1), with one Cl on each dimer atom", "note": "Its own record lists a doubt.", "r²SCAN": 6.72, "r²SCAN+rVV10": 6.56, "PBEsol": 5.91, "RPBE": 6.99}, {"member": "bare Si(100), with buckled dimers (p(2×2))", "note": "Its own record lists a doubt.", "r²SCAN": 4.33, "r²SCAN+rVV10": 4.22, "PBEsol": 4.05, "RPBE": 5.02, "HSE06": 4.46}], "agreement": {"margin": 0.2, "all methods": {"on_each_member's_sign": {"agree": 3, "disagree": 0}, "on_each_pair's_order": {"agree": 3, "disagree": 0}}, "r²SCAN+rVV10 against r²SCAN": {"on_each_member's_sign": {"agree": 3, "disagree": 0}, "on_each_pair's_order": {"agree": 3, "disagree": 0}, "mean_difference": -0.143, "mean_absolute_difference_as_percent_of_the_mean_size": 2.0, "mean_absolute_difference_in_changes_between_members_as_percent_of_their_mean_size": 0.9}, "PBEsol against r²SCAN": {"on_each_member's_sign": {"agree": 3, "disagree": 0}, "on_each_pair's_order": {"agree": 3, "disagree": 0}, "mean_difference": -0.65, "mean_absolute_difference_as_percent_of_the_mean_size": 9.2, "mean_absolute_difference_in_changes_between_members_as_percent_of_their_mean_size": 9.9}, "RPBE against r²SCAN": {"on_each_member's_sign": {"agree": 3, "disagree": 0}, "on_each_pair's_order": {"agree": 3, "disagree": 0}, "mean_difference": 0.44, "mean_absolute_difference_as_percent_of_the_mean_size": 6.2, "mean_absolute_difference_in_changes_between_members_as_percent_of_their_mean_size": 7.1}, "HSE06 against r²SCAN": {"on_each_member's_sign": {"agree": 2, "disagree": 0}, "on_each_pair's_order": {"agree": 1, "disagree": 0}, "mean_difference": 0.055, "mean_absolute_difference_as_percent_of_the_mean_size": 1.0, "mean_absolute_difference_in_changes_between_members_as_percent_of_their_mean_size": 2.6}}}]}